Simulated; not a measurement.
{"formula": "Cs3EuP2S8", "space_group": "P2_1", "property": "orbital make-up of the electronic states", "method": {"name": "r²SCAN+rVV10, with Löwdin's projections of the states", "program": "our DFT code", "known_error": "In our tests on 61 crystals, our DFT code and VASP agreed within 0.05 eV on a centre and 1 point on a share nine times in ten, but another choice of orbitals often changes a share by 10 to 60% of itself, and typically moves a centre by 0.1 eV, or by 0.3 for an early metal's d and 0.7 for a metal's p."}, "notes": ["Our DFT code projects the states on free atoms' orbitals, made orthogonal by Löwdin's method, and our own script averages over energy, so counts and shares are approximate.", "A shell's centre is the mean energy of the middle 80% of its filled states, over all its element's atoms, and its marks are the means around their 10% and 90% points. Its count includes its share of the bonds, so a formally empty shell has one too.", "Energies are from the Fermi level, and states are counted down to −12 eV, or −17 for Cs 5p, Eu 5d, P 3p and S 3p. A shell may have gaps between its marks, so its centre is a mean and needn't be a level. Weight in a distant band can pull a mark far out, and the centre too.", "Densities of states are of both spins, and are converged to about 5%, except beside narrow peaks and in dips. Those at the Fermi level are averaged over about 0.1 eV, so beside a steep edge they take in its tail.", "The empty d shell of Cs isn't projected on, though those of Ca, Sr and Ba are. So the other atoms' figures take in part of that weight, and can read up to about a fifth higher than they would beside one of those three.", "The rest of the states lies in shells that aren't named, such as most elements' outer s, or in no orbital, as between the atoms. Most metals' empty p shells aren't projected on, so their neighbours' counts and shares take in part of that weight.", "The d shell of Eu is wide enough to take in part of the neighbours' states, so its weight in the filled states and at the Fermi level can be too high.", "These states are calculated without spin–orbit coupling, which would split Cs 5p and Eu 4f.", "The remaining notes are on the crystal's structure and ground state.", "r²SCAN can make the volume of a compound of divalent Eu 5% too small."], "caution": "The crystal's structure or ground state is in some doubt; see the notes after the results.", "structure": {"cell": {"a": 10.003, "b": 6.873, "c": 11.638, "beta": 90.5}, "sites": [["Cs", "2a", 0.0988, 0.002, 0.3419], ["Cs", "2a", 0.1351, 0.5083, 0.0815], ["Cs", "2a", 0.3473, 0.5, 0.5557], ["Eu", "2a", 0.399, 0.985, 0.8498], ["P", "2a", 0.1373, 0.0051, 0.6916], ["P", "2a", 0.4053, 0.0254, 0.1588], ["S", "2a", 0.0419, 0.5072, 0.3878], ["S", "2a", 0.1574, 0.7643, 0.7953], ["S", "2a", 0.1669, 0.2442, 0.7944], ["S", "2a", 0.2385, 0.0106, 0.057], ["S", "2a", 0.3025, -0.0021, 0.589], ["S", "2a", 0.3975, 0.2583, 0.268], ["S", "2a", 0.4211, 0.7733, 0.2512], ["S", "2a", 0.4364, 0.5756, 0.9476]], "relaxed_in": "r²SCAN+rVV10", "starting_structure": "a guess, made by putting other elements into another crystal's structure, and relaxing or resizing it with learned potentials"}, "values": {"filled_shells": {"Cs 5p": {"electrons_per_atom": 6.0, "centre_eV": -7.58, "lower_mark_eV": -8.0, "upper_mark_eV": -7.0}, "Eu 5d": {"electrons_per_atom": 1.7, "centre_eV": null, "lower_mark_eV": null, "upper_mark_eV": -0.9}, "Eu 4f": {"electrons_per_atom": 6.5, "centre_eV": -0.9, "lower_mark_eV": -1.4, "upper_mark_eV": -0.4}, "P 3p": {"electrons_per_atom": 2.8, "centre_eV": null, "lower_mark_eV": null, "upper_mark_eV": -4.4}, "S 3p": {"electrons_per_atom": 4.7, "centre_eV": -2.08, "lower_mark_eV": -5.6, "upper_mark_eV": -0.5}}, "states_at_the_fermi_level_per_eV_per_atom": 0.38, "mean_states_per_eV_per_atom_in_ranges_from_the_fermi_level": {"−1.5 to 0 eV": 1.12, "−0.3 to 0 eV": 0.38, "0 to 0.3 eV": 0.22, "0 to 1.5 eV": 0.044}, "shares_at_the_fermi_level_percent": {"S 3p": 49, "Eu 4f": 48, "Eu 5d": 1, "the rest": 2}, "states_at_the_fermi_level_per_eV_per_atom_of_its_element": {"Eu 5d": 0.051, "Eu 4f": 2.58, "P 3p": 0.004, "S 3p": 0.33}}, "ground_state": {"method": "r²SCAN+rVV10", "program": "our DFT code", "energy_above_hull_meV_per_atom": 0, "magnetic_order": "ferromagnetic", "kind_of_order_is_decided_in_this_method": false}, "notes_on_the_results": {"notes": ["Part of Eu 5d lies far down, among the s bands, which pull its lower mark down to −13.1 eV, and can pull its centre too, which comes out at −4.22 eV, so neither is given as a value.", "Part of P 3p lies far down, among the s bands, which pull its lower mark down to −12.7 eV, and can pull its centre too, which comes out at −7.58 eV, so neither is given as a value.", "Within 1.5 eV of the Fermi level the density of states, per eV and atom and averaged over about 0.1 eV, is highest (1.62) at −1.10 eV. It stays above half of that from −2.28 to −0.33 eV, which reaches beyond those 1.5 eV. Within 1.5 eV of the Fermi level it is lowest (0.000) at +1.40 eV.", "The remaining notes are on the crystal's structure and ground state.", "The magnetic order is undecided, since the lowest states are too close to rank with confidence.", "The ground state's Fermi level lies about 0.2 eV below a gap of about 2.5 eV, with 2 holes between them for every 28 atoms. r²SCAN puts europium's filled 4f states too high, which often closes a gap, and then makes its magnetic order unreliable. In that functional the crystal's electrons nearly fill whole bands, so the real one may well be a semiconductor.", "r²SCAN+rVV10 can choose the wrong magnetic order in a metal."]}, "run_times": {"this_property": ["Our DFT code, r²SCAN+rVV10 single point with density of states (28 atoms, 60 k-points, 420-point k-mesh for the density of states, spin-polarised): 12 min on 16 vCPUs (AMD EPYC)."]}}